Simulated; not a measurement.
{"subject": "Segregation of P to the Σ5 (310)[001] symmetric tilt boundary of Cu (fcc)", "series": ["Guests at the Σ5 (310)[001] symmetric tilt boundary of Cu (fcc), in which the guest changes", "P at the grain boundaries of Cu (fcc), in which the boundary changes", "P at the Σ5 (310)[001] symmetric tilt boundary of fcc metals, in which the host changes"], "method": "Plane-wave PAW r²SCAN, at a cutoff of 450 eV, with no spin–orbit coupling, zero-point energy or entropy. The periodic cell has 160 sites and one guest for every 0.81 nm² of the boundary, 9.1 Å from its images. Its size is fixed, and its second boundary, whose atoms are held, is 11.6 Å away. The learned potential PET-MAD proposed forms at the boundary from 54 starts. r²SCAN relaxed 7 of those forms, mostly the likeliest to be lowest. The perfect crystal, in a cell of 108 sites, was searched likewise. The starts had the guest both on sites and in holes, and an atom that it replaces goes to the perfect crystal. A guest beside a vacancy wasn't tried, and a large one may lie lower there. Relaxations ran to 0.015 eV/Å, looser than the program's default, on 4 k-points with a Gaussian smearing of 0.25 eV. Each energy is a single point on 32 k-points, at a smearing of 0.15 eV, with a search for lower electronic states, extrapolated to no smearing. In those the program solves a few k-points and interpolates to the rest, which isn't its default, and the search's trials take a coarser mesh. The other cells' meshes are about as dense. The other methods are such single points on r²SCAN's lowest structures, scaled to their own volume of Cu: PBEsol (360 eV, lengths × 0.9964) and RPBE (360 eV, lengths × 1.0269). Neighbours are an element's atoms up to 1.25 times as far as its nearest. A segregation energy is a form's energy less that of the guest's lowest form in the perfect crystal, so a negative one means that the boundary binds it. Whether the guest would dissolve or precipitate isn't tested.", "known_errors": "In our tests on 14 cases in metals, twice the area moved the lowest segregation energy by 0.04 eV on average (6% of the mean size, and at most 0.20 eV), and the change in the work of separation by 0.05 eV on average (5% of the mean size, and at most 0.39 eV). Harder searches on other potentials found a form over 0.05 eV lower, in the bulk or at the boundary, in none of 40 random cases, and on the faces in 1 of 40.", "lab_check": "This sort missed its lab check, of segregation energies in metals. Differences between guests' enthalpies in one metal were off by 0.43 eV, or 139% of their measured size. The median of three of our higher-energy boundaries stood for a polycrystal. Ours is the lowest site's energy at 0 K, while a measurement is made hot, and averages over many sites.", "clean_boundary": {"method": "r²SCAN", "crystal": "fcc", "sigma": 5, "disorientation_deg": 36.87, "energy_J_m2": 0.972, "excess_volume_A": 0.33, "work_of_separation_J_m2": 2.82, "roomiest_hole_radius_A": 2.03, "roomiest_hole_radius_in_the_bulk_A": 1.79, "repeat_in_coincidence_cells": 1, "found_by": "A search of 1,189 trials on interatomic potentials, ranked by the learned PET-MAD, varied the grains' slide, the boundary's number of atoms and its repeat, at the crystal's composition. r²SCAN relaxed the lowest candidates, and this is the lowest of those that ended soundly, or the simplest that ties with it."}, "in_the_perfect_crystal": [{"form": "in place of Cu", "r²SCAN": {"site_without_the_guest": {"neighbours": "12 Cu at a mean 2.53 Å", "Voronoi_volume_A3": 11.4}, "guest_to_neighbours_A": {"Cu": [2.53, 2.53, 2.53, 2.53, 2.53, 2.53, 2.53, 2.53, 2.53, 2.53, 2.53, 2.53]}, "guest_Voronoi_volume_A3": 11.4, "largest_move_of_the_host_A": 0.03, "guest_Bader_charge_e": -0.57}}], "at_the_boundary": [{"form": "in place of Cu, 1.1 Å from the plane", "such_places_per_nm2": 9.89, "r²SCAN": {"site_without_the_guest": {"neighbours": "10 Cu at a mean 2.49 Å", "Voronoi_volume_A3": 11.9}, "guest_to_neighbours_A": {"Cu": [2.24, 2.37, 2.37, 2.37, 2.39, 2.48, 2.48, 2.53, 2.77, 2.77]}, "guest_Voronoi_volume_A3": 11.6, "largest_move_of_the_host_A": 0.12, "guest_Bader_charge_e": -0.57, "segregation_energy_eV": -0.76}}, {"form": "in place of Cu, on the plane (the tightest site)", "such_places_per_nm2": 4.95, "r²SCAN": {"site_without_the_guest": {"neighbours": "10 Cu at a mean 2.47 Å", "Voronoi_volume_A3": 11.4}, "guest_to_neighbours_A": {"Cu": [2.37, 2.37, 2.38, 2.38, 2.38, 2.38, 2.48, 2.48, 2.6, 2.6]}, "guest_Voronoi_volume_A3": 11.0, "largest_move_of_the_host_A": 0.07, "guest_Bader_charge_e": -0.63, "segregation_energy_eV": -0.73}}, {"form": "interstitial, on the plane", "such_places_per_nm2": 4.95, "r²SCAN": {"nearest_site_of_the_clean_cell_A": 2.02, "guest_to_neighbours_A": {"Cu": [2.23, 2.23, 2.27, 2.29, 2.29, 2.29, 2.29, 2.49, 2.49]}, "guest_Voronoi_volume_A3": 9.8, "largest_move_of_the_host_A": 0.24, "guest_Bader_charge_e": -0.58, "segregation_energy_eV": -0.66}}, {"form": "in place of Cu, 1.6 Å from the plane", "such_places_per_nm2": 9.89, "r²SCAN": {"site_without_the_guest": {"neighbours": "11 Cu at a mean 2.54 Å", "Voronoi_volume_A3": 12.2}, "guest_to_neighbours_A": {"Cu": [2.37, 2.37, 2.42, 2.46, 2.46, 2.47, 2.51, 2.51, 2.53, 2.54]}, "guest_Voronoi_volume_A3": 11.8, "largest_move_of_the_host_A": 0.24, "guest_Bader_charge_e": -0.54, "segregation_energy_eV": -0.29}}, {"form": "in place of Cu, 2.1 Å from the plane", "such_places_per_nm2": 9.89, "r²SCAN": {"site_without_the_guest": {"neighbours": "12 Cu at a mean 2.56 Å", "Voronoi_volume_A3": 11.8}, "guest_to_neighbours_A": {"Cu": [2.33, 2.37, 2.44, 2.45, 2.45, 2.45, 2.51, 2.51, 2.52, 2.52]}, "guest_Voronoi_volume_A3": 11.5, "largest_move_of_the_host_A": 0.28, "guest_Bader_charge_e": -0.55, "segregation_energy_eV": -0.26}}, {"form": "near a site of Cu, whose atom it has pushed into a hole, 1.6 Å from the plane", "such_places_per_nm2": 9.89, "r²SCAN": {"site_without_the_guest": {"neighbours": "11 Cu at a mean 2.54 Å", "Voronoi_volume_A3": 12.2}, "guest_off_that_site_A": 0.9, "guest_to_neighbours_A": {"Cu": [2.24, 2.24, 2.27, 2.31, 2.37, 2.38, 2.39, 2.67]}, "guest_Voronoi_volume_A3": 10.9, "largest_move_of_the_host_but_for_the_pushed_atom_A": 0.39, "guest_Bader_charge_e": -0.53, "segregation_energy_eV": -0.22}}, {"form": "in place of Cu, 0.7 Å from the plane (the roomiest site)", "such_places_per_nm2": 4.95, "r²SCAN": {"site_without_the_guest": {"neighbours": "14 Cu at a mean 2.75 Å", "Voronoi_volume_A3": 14.1}, "guest_off_that_site_A": 0.66, "guest_to_neighbours_A": {"Cu": [2.42, 2.45, 2.45, 2.45, 2.46, 2.46, 2.47, 2.49, 3.02]}, "guest_Voronoi_volume_A3": 13.5, "largest_move_of_the_host_A": 0.15, "guest_Bader_charge_e": -0.52, "segregation_energy_eV": 0.04}}], "lowest_form": {"segregation_energy_eV": {"r²SCAN": -0.76, "PBEsol": -0.71, "RPBE": -0.65}, "agreement": "The methods agree on the sign. In r²SCAN, PBEsol and RPBE the boundary binds the guest. They span 0.11 eV, or 14% of the largest."}, "cohesion": {"method": "The cell is parted at the weakest cut that was found for the clean boundary (others may be as weak) by 13 Å of vacuum, with a dipole correction, and relaxed. The change in the work of separation is the guest's energy on the faces less that in its lowest form at the boundary (Rice and Wang's measure), so a positive one strengthens it and a negative one embrittles it. This is ideal brittle parting, with no plasticity, and it matters only as far as the guest gathers there. r²SCAN relaxed 3 of the potential's forms on the faces.", "lab_check": "This sort passed its lab check, of the sign of a guest's effect on cohesion in metals. Most of those measurements are loose, and the size of the change is unchecked.", "with_the_guest_in_its_lowest_form_on_or_just_under_either_face": {"form": "added, 0.4 Å beyond the outermost plane of a face", "r²SCAN": {"guest_to_neighbours_A": {"Cu": [2.35, 2.35, 2.35, 2.37, 2.38, 2.38]}, "largest_move_of_the_host_A": 0.16, "guest_Bader_charge_e": -0.57, "change_in_work_function_eV": 0.18, "segregation_energy_eV": -1.63}, "change_in_work_of_separation_eV_per_guest": {"r²SCAN": -0.87, "PBEsol": -0.75, "RPBE": -0.7}, "at_this_coverage": {"r²SCAN": {"J_m2": -0.17, "percent_of_the_clean_work": -6.1}}, "agreement": "The methods agree on the sign. In r²SCAN, PBEsol and RPBE it lowers the work of separation of the boundary. They span 0.17 eV, or 20% of the largest."}, "with_the_guest_left_where_that_cut_finds_it": {"form": "in place of Cu, in the outermost plane of a face", "r²SCAN": {"site_without_the_guest": {"neighbours": "6 Cu at a mean 2.46 Å"}, "guest_to_neighbours_A": {"Cu": [2.35, 2.36, 2.36, 2.38, 2.38, 2.39]}, "largest_move_of_the_host_A": 0.11, "guest_Bader_charge_e": -0.54, "change_in_work_function_eV": 0.09, "segregation_energy_eV": -1.36}, "change_in_work_of_separation_eV_per_guest": {"r²SCAN": -0.59, "PBEsol": -0.51, "RPBE": -0.47}, "at_this_coverage": {"r²SCAN": {"J_m2": -0.12, "percent_of_the_clean_work": -4.1}}, "agreement": "The methods agree on the sign. In r²SCAN, PBEsol and RPBE it lowers the work of this parting, which isn't the easiest. They span 0.12 eV, or 20% of the largest."}}, "structure": {"about": "The lowest form at the boundary, relaxed in r²SCAN, in Å, from the guest outwards. The boundary is normal to z.", "cell": [[7.151, 5.654, 0.0], [-7.151, 5.654, 0.0], [0.0, 0.0, 23.268]], "atoms": "P 0.00 0.00 0.00; Cu 0.00 -0.05 2.24; Cu 0.00 1.15 -2.07; Cu -1.78 -0.60 -1.45; Cu 1.78 -0.59 -1.45; Cu 0.00 -2.23 -0.85; Cu 1.79 1.69 -0.34; Cu -1.79 1.69 -0.34; Cu 0.00 2.22 1.21; Cu -1.84 -1.65 1.25; Cu 1.84 -1.66 1.24; Cu 0.00 -1.15 -3.20; Cu 0.00 3.42 -0.89; Cu 3.63 -0.03 0.07; Cu -3.63 -0.03 0.07; Cu 0.00 -3.48 1.23; Cu -1.79 1.70 2.79; Cu 1.79 1.71 2.79; Cu 0.00 -2.26 3.32; Cu 1.79 0.56 -3.75; Cu -1.79 0.56 -3.75; Cu 1.79 -2.82 -2.61; Cu -1.79 -2.82 -2.61; Cu 1.79 2.82 -2.62; Cu -1.79 2.83 -2.62; Cu -3.57 -0.03 2.37; Cu 3.57 1.15 -2.07; Cu -3.57 1.15 -2.07; Cu 3.58 -0.03 2.37; Cu 1.77 -0.60 3.90; Cu -1.77 -0.60 3.90; Cu -1.78 -3.93 -0.35; Cu 3.59 -2.26 -0.88; Cu 1.78 -3.94 -0.36; Cu -3.60 -2.26 -0.88; Cu -3.57 2.19 1.22; Cu 3.57 2.20 1.22; Cu 1.78 4.03 1.22; Cu -1.79 4.03 1.23; Cu 0.00 1.12 4.46; Cu 0.00 3.39 3.32; Cu 0.00 2.26 -4.32; Cu 3.56 -1.13 -3.17; Cu -3.56 -1.14 -3.16; Cu 0.00 -4.49 -2.07; Cu -1.79 -3.96 2.79; Cu 1.79 -3.96 2.78; Cu 3.57 -2.26 3.31; Cu -3.57 -2.26 3.32; Cu 0.00 0.00 -5.45; Cu 1.79 -1.71 -4.88; Cu -1.79 -1.71 -4.88; Cu 0.00 -3.40 -4.33; Cu 0.00 4.52 -3.19; Cu 5.37 -0.58 -1.51; Cu -5.37 -0.58 -1.51; Cu 0.00 5.63 0.07; Cu 0.00 -1.15 5.61; Cu 3.57 1.14 4.51; Cu -3.57 1.14 4.51; Cu -1.79 2.82 5.04; Cu 1.79 2.82 5.04; Cu 3.58 2.26 -4.33; Cu -3.58 2.26 -4.33; Cu 1.79 -2.83 5.05; Cu -1.79 -2.84 5.05; Cu 0.00 5.61 2.37; Cu 0.00 -4.51 4.51; Cu -1.78 0.55 6.18; Cu 1.78 0.55 6.18; Cu 1.79 1.69 -6.03; Cu -1.79 1.69 -6.03; Cu 3.57 -0.01 -5.45; Cu -3.58 -0.01 -5.45; Cu 1.79 3.95 -4.88; Cu -1.80 3.95 -4.88; Cu 5.36 0.56 -3.76; Cu -5.36 0.57 -3.76; Cu -5.36 -0.60 3.92; Cu 5.36 -0.60 3.93; Cu 3.57 -1.15 5.60; Cu -3.57 -1.14 5.60; Cu 0.00 -2.27 -6.59; Cu 0.00 2.24 6.74; Cu 0.00 4.51 5.61; Cu 1.79 -0.60 -7.13; Cu -1.79 -0.60 -7.13; Cu 0.00 3.38 -6.58; Cu -1.79 -3.96 -6.03; Cu 1.78 -3.97 -6.03; Cu 0.00 -3.40 6.76; Cu 1.79 -1.71 7.31; Cu -1.79 -1.71 7.31; Cu 0.00 1.14 -7.72; Cu 3.57 -2.27 -6.59; Cu -3.58 -2.27 -6.59; Cu 0.00 5.64 -5.45; Cu 0.00 -0.02 7.87; Cu 3.57 2.25 6.76; Cu -3.58 2.25 6.75; Cu 5.36 0.55 6.19; Cu -5.36 0.55 6.19; Cu -1.79 3.94 7.31; Cu 1.79 3.94 7.31; Cu 3.57 1.14 -7.72; Cu -3.58 1.14 -7.71; Cu 3.57 -0.01 7.87; Cu -3.58 -0.01 7.87; Cu -1.79 1.68 8.45; Cu 1.78 1.68 8.45; Cu 0.00 -1.15 -8.86; Cu 0.00 -4.51 -7.71; Cu 5.36 -0.60 -7.13; Cu -5.37 -0.60 -7.13; Cu 1.78 2.80 -8.32; Cu -1.79 2.80 -8.32; Cu 1.78 -2.85 -8.32; Cu -1.79 -2.85 -8.32; Cu 0.00 -2.28 9.02; Cu 1.78 0.57 -9.27; Cu -1.79 0.57 -9.27; Cu 1.79 -3.97 8.46; Cu -1.79 -3.97 8.46; Cu 3.57 -1.15 -8.86; Cu -3.58 -1.15 -8.86; Cu 0.00 3.38 9.01; Cu 0.00 5.64 7.87; Cu 1.78 -0.60 9.56; Cu -1.79 -0.60 9.56; Cu 0.00 4.50 -8.86; Cu 3.57 -2.28 9.02; Cu -3.58 -2.28 9.02; Cu 0.00 1.14 10.14; Cu 0.00 2.16 -10.42; Cu 1.78 -1.66 -10.42; Cu -1.79 -1.66 -10.42; Cu 5.36 0.57 -9.27; Cu -5.37 0.57 -9.27; Cu 3.57 1.14 10.14; Cu -3.58 1.14 10.14; Cu 5.36 -0.60 9.55; Cu -5.37 -0.60 9.55; Cu 0.00 -3.50 -10.42; Cu 0.00 -4.52 10.14; Cu 3.57 2.16 -10.42; Cu -3.58 2.16 -10.42; Cu 1.78 2.80 10.74; Cu -1.79 2.80 10.74; Cu 1.78 -2.85 10.75; Cu -1.79 -2.85 10.75; Cu 1.78 3.99 -10.42; Cu -1.79 3.99 -10.42; Cu 0.00 -1.15 11.28; Cu 1.78 0.57 -11.57; Cu -1.79 0.57 -11.57; Cu 3.57 -1.15 11.28; Cu -3.58 -1.15 11.28; Cu 0.00 4.50 11.28; Cu 5.36 0.57 -11.57; Cu -5.37 0.57 -11.57"}, "run_times": ["relaxations with the learned potential PET-MAD, which propose the guest's sites, 3 runs (108 to 160 atoms): 177 to 385 s each on 16 vCPUs (AMD EPYC, Intel Xeon).", "r²SCAN relaxation, 13 runs (108 to 161 atoms): 95 to 344 s each on 8 vCPUs (AMD EPYC).", "r²SCAN single point, with a search for lower electronic states, in the DFT code (108 atoms): 354 s on 16 vCPUs (AMD EPYC).", "r²SCAN single point, with a search for lower electronic states, in the DFT code, 11 runs (108 to 161 atoms): 32 to 87 s each on one H200.", "PBEsol stresses of the perfect crystal, for its lattice, in the DFT code (1 atoms): 4 s on 16 vCPUs (AMD EPYC).", "PBEsol single point, with a search for lower electronic states, in the DFT code, 2 runs (108 atoms): 319 to 472 s each on 8 vCPUs (AMD EPYC).", "RPBE stresses of the perfect crystal, for its lattice, in the DFT code (1 atoms): 5 s on 16 vCPUs (AMD EPYC).", "RPBE single point, with a search for lower electronic states, in the DFT code, 2 runs (108 atoms): 466 to 474 s each on 8 vCPUs (AMD EPYC).", "r²SCAN single point, with a search for lower electronic states, in the DFT code (161 atoms): 58 s on one H100.", "PBEsol single point, with a search for lower electronic states, in the DFT code, 2 runs (160 atoms): 26 to 29 s each on one H100.", "RPBE single point, with a search for lower electronic states, in the DFT code, 4 runs (160 to 161 atoms): 26 to 41 s each on one H200.", "r²SCAN relaxation (160 atoms): 147 s on 16 vCPUs (AMD EPYC).", "r²SCAN relaxation (161 atoms): 15 s on one H100.", "r²SCAN relaxation, 4 runs (160 atoms): 12 to 16 s each on one H200.", "PBEsol single point, with a search for lower electronic states, in the DFT code, 2 runs (160 to 161 atoms): 30 s each on one H200.", "PBEsol single point, with a search for lower electronic states, in the DFT code (160 atoms): 970 s on 16 vCPUs (AMD EPYC).", "RPBE single point, with a search for lower electronic states, in the DFT code (160 atoms): 917 s on 16 vCPUs (AMD EPYC)."]}